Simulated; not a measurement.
{"formula": "In3O2F5", "space_group": "Pnma", "property": "lattice thermal conductivity", "of": {"temperature_K": 300}, "method": {"name": "the phonons' Boltzmann equation with three-phonon, four-phonon and isotope scattering, and wave-like tunnelling between branches, on forces from r²SCAN", "program": "The DFT code, phono3py 4.13 and FourPhonon 1.3, with our own scripts for the force constants", "known_error": "In our test of r²SCAN near 300 K on 44 crystals that are bonded in three dimensions, it lay typically 13% above single crystals' measured values and 50% above polycrystals', and one in ten was off by a factor of 2."}, "notes": ["The crystal is taken as perfectly ordered, and any mixing of its elements on one kind of site, as in a solid solution, would usually lower the conductivity, and greatly if their masses differ widely.", "The conductivity is a mean over directions, for the perfect lattice as it is at 0 K, whether or not that survives to this temperature.", "The force constants were fitted to the forces in 36 randomly displaced supercells, with Born charges found by perturbation theory with r²SCAN.", "The strongest bonds set the cubic forces' share, which says little of a loosely held atom.", "The carriers' medians are weighted by the heat that each mode carries, and that of the free path needn't be the product of the other two. These medians follow whichever modes still carry the heat, so more scattering can raise them.", "Branches are counted from the lowest at each wavevector.", "The phonons' mesh has 105 wavevectors, and a listed mode's share of the heat is that of all its equivalent wavevectors together. The modes nearest Γ also stand for the longer waves that the mesh misses, so their shares, and those of the lowest frequencies, depend on the mesh.", "Tunnelling between branches is in the conductivity, and is left out of the shares of the heat and of the medians.", "An element's sites are numbered in the order in which the structure lists them.", "Wavevectors q are in the reciprocal axes of the conventional cell.", "The remaining notes are on the crystal's structure and ground state.", "The gap of an oxide of Zn, Cd, In or tetravalent Sn in r²SCAN is often half the real one."], "structure": {"cell": {"a": 5.444, "b": 16.802, "c": 5.109}, "sites": [["In", "4c", 0.2317, 0.25, 0.0481], ["In", "8d", 0.1665, 0.0961, 0.4598], ["O", "8d", 0.0443, 0.6682, 0.7979], ["F", "4c", 0.0937, 0.25, 0.6574], ["F", "8d", 0.1238, 0.5132, 0.7107], ["F", "8d", 0.1657, 0.6214, 0.3194]], "relaxed_in": "r²SCAN", "starting_structure": "a guess, made by putting other elements into another crystal's structure, and relaxing or resizing it with learned potentials"}, "values": {"conductivity_W_per_m_K": 3.0, "conductivity_by_axis_W_per_m_K": {"a": 3.9, "b": 2.2, "c": 3.0}, "isotopically_pure_conductivity_W_per_m_K": 3.1, "conductivity_in_100_nm_grains_W_per_m_K": 2.6, "conductivity_by_axis_within_one_100_nm_grain_W_per_m_K": {"a": 3.3, "b": 2.0, "c": 2.5}, "frequency_below_which_heat_is_carried_in_100_nm_grains_cm-1": {"50%": 73, "90%": 202}, "percent_of_heat_by_the_lowest_three_branches_in_100_nm_grains": 45, "lattice_thermal_diffusivity_mm2_per_s": 1.0, "isochoric_heat_capacity_MJ_per_m3_K": 2.95, "heat_carriers": {"median_free_path_nm": 15, "median_speed_km_per_s": 2.6, "median_lifetime_ps": 4.6, "percent_of_heat_capacity_that_carries_half_the_heat": 0.89}, "frequency_below_which_heat_is_carried_cm-1": {"50%": 66, "90%": 173}, "percent_of_heat_by_frequency_cm-1": {"0 to 50": 38, "50 to 100": 40, "100 to 150": 10, "150 to 200": 4, "200 to 250": 2, "250 to 300": 1, "over 300": 5}, "percent_of_heat_by_branch": {"1": 14, "2": 25, "3": 11, "4": 6, "5": 4, "6": 8, "7 to 120": 31}, "modes_that_carry_the_most_heat": [{"branch": 2, "at": "q = (1/5, 0, 1/7)", "equivalent_wavevectors": 4, "frequency_cm-1": 45, "speed_km_per_s": 2.8, "lifetime_ps": 20, "percent_of_heat": 4.0}, {"branch": 2, "at": "q = (1/5, 1/3, 1/7)", "equivalent_wavevectors": 8, "frequency_cm-1": 48, "speed_km_per_s": 2.7, "lifetime_ps": 12, "percent_of_heat": 4.0}, {"branch": 3, "at": "q = (0, 0, 1/7)", "equivalent_wavevectors": 2, "frequency_cm-1": 49, "speed_km_per_s": 4.8, "lifetime_ps": 12, "percent_of_heat": 3.5}, {"branch": 6, "at": "q = (1/5, 0, 0)", "equivalent_wavevectors": 2, "frequency_cm-1": 71, "speed_km_per_s": 5.0, "lifetime_ps": 7.4, "percent_of_heat": 3.5}, {"branch": 6, "at": "q = (1/5, 1/3, 0)", "equivalent_wavevectors": 4, "frequency_cm-1": 76, "speed_km_per_s": 4.8, "lifetime_ps": 4.4, "percent_of_heat": 3.0}, {"branch": 2, "at": "q = (0, 0, 1/7)", "equivalent_wavevectors": 2, "frequency_cm-1": 32, "speed_km_per_s": 3.3, "lifetime_ps": 19, "percent_of_heat": 2.8}, {"branch": 2, "at": "q = (0, 1/3, 1/7)", "equivalent_wavevectors": 4, "frequency_cm-1": 36, "speed_km_per_s": 3.1, "lifetime_ps": 12, "percent_of_heat": 2.6}, {"branch": 2, "at": "q = (1/5, 1/3, 0)", "equivalent_wavevectors": 4, "frequency_cm-1": 44, "speed_km_per_s": 3.2, "lifetime_ps": 8.4, "percent_of_heat": 2.5}], "heat_capacity_weighted_anharmonic_linewidth_percent_of_frequency": 3.4, "cubic_forces_at_classical_thermal_displacements_percent_of_harmonic": 16, "four_phonon_percent_of_heat_carrying_phonons_scattering": 8, "tunnelling_percent_of_conductivity": 23}, "ground_state": {"method": "r²SCAN", "program": "dft", "energy_above_hull_meV_per_atom": 9, "magnetic_order": "none"}, "notes_on_the_results": {"notes": ["The conductivity would be 6% higher without four-phonon scattering, and unchanged in the relaxation-time approximation.", "Our own correction for the longest sound waves, which phono3py's mesh samples poorly, gives 14% of the conductivity.", "The grains' walls are taken to scatter every phonon. The conductivity in grains includes 0.71 W/(m K) of tunnelling, which was calculated again with the walls' scattering added to the modes' widths. The values by axis within one grain include tunnelling.", "Tunnelling isn't calculated again for the mean values without four-phonon scattering and with one isotope of each element, but is held at 0.71 W/(m K).", "By the fitted force constants, the lowest optical mode at Γ is 42 cm⁻¹, moving the atoms mostly along c, with 73% of its kinetic energy on In (68% on In2) and 23% on F (13% on F2); and the lowest mode of the waves that double the cell, at q = (0, 1/2, 0), is 23 cm⁻¹, moving the atoms mostly along c, with 73% of its kinetic energy on In (51% on In2 and 22% on In1) and 20% on F. Under 40 cm⁻¹ the fit can be off by tens of cm⁻¹, and can hide a weak instability. A mode can be low because its atoms are heavy, so these shares needn't show which atom is held most loosely.", "A separate calculation of its harmonic spectrum, by frozen waves, found no imaginary mode at its own wavevectors."]}, "run_times": {"this_property": ["Drawing of randomly displaced supercells: 4 s on 4 vCPUs (AMD EPYC).", "r²SCAN single point, 40 runs: from 11 s (120 atoms, 4 k-points) to 70 s (200 atoms, 4 k-points) on 16 vCPUs, summing to 16 min.", "r²SCAN DFPT permittivity and Born charges with their ground state (40 atoms, 32 k-points, further k-points of its own for the field's response): 1.9 min on 16 vCPUs (AMD EPYC).", "phono3py and FourPhonon, phonon Boltzmann transport with three-phonon scattering and randomly sampled four-phonon processes, after a fit of force constants to given forces (40 atoms, 105 three-phonon q-points): 8.4 min on 16 vCPUs (Intel Xeon).", "Together these used 7.0 vCPU-hours."]}}